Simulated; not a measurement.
{"material": "P4/nmm BiOF(001) on P-4m2 CdZnTe₂(100) [zincblende (110)]", "family": "junctions of semiconductors and insulators", "design": {"substrate": "CdZnTe2", "film": "BiOF", "fit": 1}, "method": "One abrupt interface between two stoichiometric slabs in vacuum, at 0 K, with the film strained to the substrate. Indices are on the axes of each space group's standard setting. Each crystal was relaxed beforehand in r²SCAN+rVV10 in VASP. The learned potential PET-MAD ranked its faces and endings, and with D3 chose the arrangement, and but for magnetic metals and some other magnets set the film's thinning and inner displacements and each slab's far face, which DFT holds as they are. r²SCAN+rVV10 in our DFT code (PAW, 480 eV, dipole correction) relaxed up to 6 Å on each side of the interface, and the same atoms of each slab alone, for up to three pairs of endings. The values are those of the pair with the highest work of separation less the cost of its two cuts, which is the potential's less what the bare slabs gain in DFT. Band edges are those of the unstrained bulk crystals in HSE06, plus any spin–orbit shift, lined up by the atoms' potentials in each slab's middle, and followed to the interface along any field there. The spin–orbit shifts of BiOF are HSE06's own, on that build. They're how far the whole zone's edges move, against the mean potential, when the coupling is turned on. The spin–orbit shifts of CdZnTe₂ are from r²SCAN in VASP.", "check_against_measurements": {"summary": "The valence offsets were compared with published measurements on 103 pairs, whatever face was measured, and the conduction offsets on 40, many of them derived from measured gaps. They were 0.91 and 0.93 eV off (root mean square). Half of the valence offsets were within 0.38 eV, but 19 missed by over 1 eV, and the worst by 3.9 eV. Sorted afterwards, those with a face that is said to be made neutral by a partly filled plane, or with a warning of a field, did no better than predicting no change, and those with a gap of over 6 eV were about 1.2 eV off. The work and the dipole are unchecked. About a fifth of the library was added after this comparison: most of its magnets, ordered alloys and semimetals, every crystal of over 24 atoms, and those with Pr, Nd or a noble gas.", "properties": {"valence offset": {"bar": "missed, with a mean error in a change of 0.92 eV, against a bar of 0.35 and 1.76 for predicting no change", "least_change_taken_as_resolved": "0.95 eV"}, "conduction offset": {"bar": "missed, with a mean error in a change of 0.70 eV, against a bar of 0.35 and 1.42 for predicting no change", "least_change_taken_as_resolved": "0.95 eV"}}}, "warnings": ["Under this face, CdZnTe₂'s ordered cell has planes with unlike shares of Cd and Zn, where a random alloy's are alike. So its bare levels and the values belong to this ordering and ending, and needn't be the alloy's.", "CdZnTe₂ is a small ordered cell, which stands for a crystal whose mixed atoms are usually disordered. Its gap and band edges may differ from a random one's by a few tenths of an eV.", "Nothing tests how far the two crystals would react in time, or whether this interface could be grown. Other faces, endings or oxygen contents can give very different values."], "caution": "Some of these results are doubtful; see the notes after them.", "substrate": {"formula": "CdZnTe2", "space_group": "P-4m2", "lattice_lengths_A": [4.431, 4.431, 6.381], "face": "(100)", "cells_in_the_ending": 1, "outer_planes_before_relaxing": "CdTe, ZnTe at 2.2 Å", "on_the_relaxed_bare_face": "each element's outermost atom lies at a depth of 0.0 Å for Te, 0.7 Å for Cd and 2.3 Å for Zn", "hse06_gap_eV": 1.53, "r2scan_rvv10_gap_without_spin_orbit_coupling_eV": 1.36, "spin_orbit_coupling_included": true, "bare_ionisation_energy_eV": 5.32, "bare_electron_affinity_eV": 3.79}, "film": {"formula": "BiOF", "space_group": "P4/nmm", "lattice_lengths_A": [3.729, 3.729, 6.179], "face": "(001)", "cells_in_the_ending": 1, "outer_planes_before_relaxing": "F, Bi at 0.8 Å, O₂ at 2.1 Å", "on_the_relaxed_bare_face": "each element's outermost atom lies at a depth of 0.0 Å for F, 0.8 Å for Bi and 2.1 Å for O", "note": "The lattice lengths are the unstrained crystal's, and the bare levels the strained film's.", "hse06_gap_eV": 4.09, "r2scan_rvv10_gap_without_spin_orbit_coupling_eV": 3.78, "spin_orbit_coupling_included": true, "bare_ionisation_energy_eV": 7.49, "bare_electron_affinity_eV": 3.41}, "fit": "6 cells of BiOF(001) on 3 of CdZnTe₂(100), with [100] along [011], in 84.8 Å² and 168 atoms; the film is strained by +4.3% and −2.5% in the plane and −0.2% along its normal", "values": {"valence_offset_eV": -2.74, "conduction_offset_eV": -0.18, "work_of_separation_J_per_m2": 0.31, "shortest_distance_across_A": 2.43, "interface_dipole_eV": -0.57, "alignment": "staggered (type II), with the lower conduction edge in BiOF and the higher valence edge in CdZnTe₂"}, "standard_errors": {"work_of_separation_J_per_m2": 0.03, "valence_offset_eV": 0.04, "conduction_offset_eV": 0.04, "interface_dipole_eV": 0.09, "shortest_distance_across_A": 0.16}, "definitions": {"valence_offset_eV": "The film's valence edge less the substrate's.", "conduction_offset_eV": "The film's conduction edge less the substrate's.", "work_of_separation_J_per_m2": "The energy to part the interface into two relaxed slabs, with the film still strained.", "shortest_distance_across_A": "The shortest distance between an atom of the substrate and one of the film.", "interface_dipole_eV": "How far joining raises the film's levels against the substrate's, from where a common vacuum level puts them.", "standard_errors": "Rough allowances for tied endings, a field in a slab, charge in r²SCAN's bands or a semimetal's gap on the k-mesh. They aren't statistical, and leave out the method's own error."}, "search": ["the learned potential PET-MAD, with D3's dispersion, relaxed 32 placings of 2 pairs of endings, and has a work of separation of 0.35 J/m² for this one", "CdZnTe₂ ends, before relaxing and in one cell of its face, in CdTe, ZnTe at 2.2 Å", "BiOF ends, before relaxing and in one cell of its face, in F, Bi at 0.8 Å, O₂ at 2.1 Å", "CdZnTe₂'s indices are on its ordered cell's axes, and its (100) is the (110) face of its parent zincblende"], "other_endings": ["in the same DFT with CdZnTe₂ ending in ZnTe, CdTe at 2.2 Å, which ranks 0.06 J/m² behind: valence offset −2.81 eV, conduction offset −0.26 eV, dipole −0.74 eV and work of separation 0.25 J/m², with a bare ionisation energy of 5.42 eV for CdZnTe₂ and F–Zn nearest across (its joined cell's furthest atom, of F, moved 1.14 Å)", "another pair of endings ties with the first, in this ranking or in the potential's alone, so its values could have come first"], "bonding": "shortest distance across 2.43 Å (F–Cd, the film's atom first); contacts within 1.17 times their covalent radii and 0.7 Å of both atoms' shortest: none", "structure": {"cell_A": [[4.431, 6.381, 0.0], [-8.861, 6.381, 0.0], [0.0, 0.0, 53.76]], "symbols": "Zn Te Cd Te Zn Te Cd Te Zn Te Cd Te Zn Te Cd Te Zn Te Cd Te Zn Te Cd Te Zn Te Cd Te Zn Te Cd Te Zn Te Cd Te Zn Te Cd Te Zn Te Cd Te Zn Te Cd Te Zn Te Cd Te Zn Te Cd Te Zn Te Cd Te F Bi O O Bi F F Bi O O Bi F F Bi O O Bi F F Bi O O Bi F F Bi O O Bi F F Bi O O Bi F F Bi O O Bi F F Bi O O Bi F F Bi O O Bi F F Bi O O Bi F F Bi O O Bi F F Bi O O Bi F F Bi O O Bi F F Bi O O Bi F F Bi O O Bi F F Bi O O Bi F F Bi O O Bi F F Bi O O Bi F", "substrate_atoms": 60, "positions_from_the_learned_potential_A": [[-2.22, 9.16, 8.05], [-4.43, 8.03, 7.26], [-4.43, 6.47, 9.61], [-2.22, 11.1, 9.78], [-2.22, 9.57, 11.93], [-4.43, 8.11, 11.93], [-4.43, 6.38, 14.15], [-2.22, 11.03, 14.15], [-2.22, 9.57, 16.36], [-4.43, 8.11, 16.36], [-4.43, 6.38, 18.58], [-2.22, 11.03, 18.58], [-2.22, 9.57, 20.79], [-4.43, 8.11, 20.79], [-4.41, 6.42, 23.05], [-2.19, 11.06, 22.97], [-2.17, 9.64, 25.21], [-4.4, 8.19, 25.22], [-4.34, 6.3, 27.23], [-2.11, 11.03, 27.41], [-6.65, 9.16, 8.05], [-0.0, 1.64, 7.26], [0.0, 0.09, 9.61], [2.21, 4.72, 9.78], [2.22, 3.19, 11.93], [0.0, 1.73, 11.93], [0.0, 0.0, 14.15], [2.22, 4.65, 14.15], [2.22, 3.19, 16.36], [0.0, 1.73, 16.36], [0.0, 0.0, 18.58], [2.22, 4.65, 18.58], [2.22, 3.19, 20.79], [0.0, 1.73, 20.79], [4.42, 6.38, 23.02], [2.2, 4.65, 22.98], [2.16, 3.15, 25.17], [-0.07, 1.71, 25.24], [-4.47, 12.41, 27.13], [2.22, 4.38, 27.45], [-2.22, 2.78, 8.05], [-0.0, 8.03, 7.26], [0.0, 6.47, 9.61], [-2.22, 4.72, 9.78], [-2.22, 3.19, 11.93], [-0.0, 8.11, 11.93], [0.0, 6.38, 14.15], [-2.22, 4.65, 14.15], [-2.22, 3.19, 16.36], [-0.0, 8.11, 16.36], [0.0, 6.38, 18.58], [-2.22, 4.65, 18.58], [-2.22, 3.19, 20.79], [-0.0, 8.11, 20.79], [0.01, 6.41, 23.04], [-2.21, 4.68, 22.96], [-2.24, 3.26, 25.18], [0.01, 8.12, 25.27], [0.09, 6.15, 27.24], [-2.21, 4.58, 27.41], [-4.16, 3.47, 46.5], [0.93, 7.64, 45.64], [-0.64, 8.57, 44.29], [-2.48, 2.72, 44.39], [-3.9, 3.87, 43.06], [0.7, 7.26, 42.15], [-4.06, 3.61, 40.31], [0.87, 7.53, 39.45], [-0.65, 8.53, 38.13], [-2.49, 2.68, 38.2], [-3.93, 3.8, 36.87], [0.74, 7.34, 36.01], [-4.2, 3.58, 34.12], [0.91, 7.53, 33.28], [-0.61, 8.5, 31.85], [-2.51, 2.72, 32.06], [-3.92, 3.76, 30.76], [0.41, 6.98, 29.45], [-1.21, 1.34, 46.5], [-4.98, 11.9, 45.64], [2.32, 6.44, 44.29], [-8.39, 6.97, 44.39], [-0.95, 1.75, 43.06], [-5.21, 11.52, 42.15], [-1.11, 1.48, 40.31], [-5.03, 11.78, 39.45], [2.31, 6.4, 38.13], [-8.4, 6.94, 38.2], [-0.98, 1.68, 36.87], [-5.16, 11.59, 36.01], [-1.22, 1.42, 34.15], [-5.05, 11.79, 33.22], [2.31, 6.44, 31.9], [-8.39, 6.96, 32.04], [-0.87, 1.72, 30.69], [4.15, 6.04, 29.56], [-7.11, 5.59, 46.5], [-2.03, 9.77, 45.64], [-3.59, 10.69, 44.29], [-5.43, 4.84, 44.39], [-6.85, 6.0, 43.06], [-2.26, 9.39, 42.15], [-7.02, 5.74, 40.31], [-2.08, 9.66, 39.45], [-3.6, 10.66, 38.13], [-5.45, 4.81, 38.2], [-6.88, 5.93, 36.87], [-2.21, 9.46, 36.01], [-6.94, 5.57, 34.1], [-2.07, 9.73, 33.24], [-3.6, 10.71, 31.83], [-5.43, 4.79, 31.93], [-6.94, 6.0, 30.65], [-2.35, 9.06, 29.83], [-1.94, 6.66, 46.5], [-1.29, 4.45, 45.64], [-2.85, 5.38, 44.29], [-0.27, 5.91, 44.39], [-1.68, 7.06, 43.06], [-1.52, 4.07, 42.15], [-1.85, 6.8, 40.31], [-1.34, 4.34, 39.45], [-2.86, 5.34, 38.13], [-0.28, 5.87, 38.2], [-1.71, 7.0, 36.87], [-1.47, 4.15, 36.01], [-1.97, 6.72, 34.13], [-1.36, 4.37, 33.29], [-2.9, 5.33, 31.94], [-0.27, 5.88, 32.09], [-1.74, 6.98, 30.64], [-1.09, 4.24, 30.13], [1.01, 4.53, 46.5], [-7.19, 8.71, 45.64], [0.1, 3.25, 44.29], [-6.17, 10.16, 44.39], [1.27, 4.94, 43.06], [-7.43, 8.33, 42.15], [1.11, 4.67, 40.31], [-7.25, 8.59, 39.45], [0.09, 3.21, 38.13], [-6.18, 10.13, 38.2], [1.24, 4.87, 36.87], [-7.38, 8.4, 36.01], [1.16, 4.59, 34.17], [-7.16, 8.64, 33.32], [0.13, 3.19, 32.08], [-6.15, 10.13, 32.04], [1.13, 4.8, 30.75], [1.33, 1.97, 29.9], [-4.9, 8.78, 46.5], [-4.24, 6.58, 45.64], [-5.81, 7.5, 44.29], [-3.22, 8.03, 44.39], [-4.64, 9.19, 43.06], [-4.47, 6.2, 42.15], [-4.8, 8.93, 40.31], [-4.29, 6.47, 39.45], [-5.82, 7.47, 38.13], [-3.23, 8.0, 38.2], [-4.67, 9.12, 36.87], [-4.43, 6.27, 36.01], [-4.78, 8.87, 34.15], [-4.29, 6.49, 33.29], [-5.79, 7.48, 31.91], [-3.25, 7.99, 32.02], [-4.62, 9.03, 30.65], [-4.35, 6.84, 29.54]], "relaxed_positions_A": [[-2.22, 9.16, 8.05], [-4.43, 8.03, 7.26], [-4.43, 6.47, 9.61], [-2.22, 11.1, 9.78], [-2.22, 9.57, 11.93], [-4.43, 8.11, 11.93], [-4.43, 6.38, 14.15], [-2.22, 11.03, 14.15], [-2.22, 9.57, 16.36], [-4.43, 8.11, 16.36], [-4.43, 6.38, 18.58], [-2.22, 11.03, 18.58], [-2.22, 9.57, 20.79], [-4.43, 8.11, 20.79], [-4.42, 6.43, 23.04], [-2.2, 11.08, 22.97], [-2.17, 9.66, 25.19], [-4.4, 8.2, 25.23], [-4.38, 6.3, 27.23], [-2.13, 11.01, 27.43], [-6.65, 9.16, 8.05], [-0.0, 1.64, 7.26], [0.0, 0.09, 9.61], [2.21, 4.72, 9.78], [2.22, 3.19, 11.93], [0.0, 1.73, 11.93], [0.0, 0.0, 14.15], [2.22, 4.65, 14.15], [2.22, 3.19, 16.36], [0.0, 1.73, 16.36], [0.0, 0.0, 18.58], [2.22, 4.65, 18.58], [2.22, 3.19, 20.79], [0.0, 1.73, 20.79], [4.41, 6.4, 23.03], [2.19, 4.66, 22.99], [2.16, 3.16, 25.16], [-0.07, 1.72, 25.27], [-4.48, 12.41, 27.13], [2.2, 4.39, 27.45], [-2.22, 2.78, 8.05], [-0.0, 8.03, 7.26], [0.0, 6.47, 9.61], [-2.22, 4.72, 9.78], [-2.22, 3.19, 11.93], [0.0, 8.11, 11.93], [0.0, 6.38, 14.15], [-2.22, 4.65, 14.15], [-2.22, 3.19, 16.36], [0.0, 8.11, 16.36], [0.0, 6.38, 18.58], [-2.22, 4.65, 18.58], [-2.22, 3.19, 20.79], [0.0, 8.11, 20.79], [0.0, 6.42, 23.04], [-2.21, 4.69, 22.96], [-2.24, 3.28, 25.17], [0.02, 8.14, 25.28], [0.08, 6.16, 27.24], [-2.22, 4.6, 27.41], [-4.17, 3.45, 46.48], [0.92, 7.63, 45.63], [-0.64, 8.55, 44.28], [-2.49, 2.7, 44.37], [-3.91, 3.86, 43.04], [0.69, 7.24, 42.14], [-4.07, 3.59, 40.3], [0.87, 7.51, 39.44], [-0.65, 8.51, 38.11], [-2.5, 2.66, 38.18], [-3.94, 3.79, 36.86], [0.74, 7.32, 35.99], [-4.14, 3.61, 34.13], [0.91, 7.53, 33.26], [-0.61, 8.5, 31.86], [-2.51, 2.71, 32.03], [-3.92, 3.76, 30.75], [0.46, 6.99, 29.52], [-1.21, 1.32, 46.48], [-4.99, 11.88, 45.63], [2.31, 6.42, 44.28], [-8.4, 6.95, 44.37], [-0.95, 1.73, 43.04], [-5.22, 11.5, 42.14], [-1.12, 1.46, 40.3], [-5.04, 11.76, 39.44], [2.3, 6.39, 38.11], [-8.41, 6.92, 38.18], [-0.98, 1.66, 36.86], [-5.17, 11.57, 35.99], [-1.2, 1.46, 34.16], [-5.05, 11.76, 33.22], [2.32, 6.44, 31.91], [-8.38, 6.95, 32.06], [-0.87, 1.69, 30.7], [4.15, 5.96, 29.64], [-7.12, 5.57, 46.48], [-2.03, 9.75, 45.63], [-3.6, 10.67, 44.28], [-5.44, 4.82, 44.37], [-6.86, 5.98, 43.04], [-2.26, 9.37, 42.14], [-7.02, 5.72, 40.3], [-2.09, 9.64, 39.44], [-3.61, 10.64, 38.11], [-5.45, 4.79, 38.18], [-6.89, 5.91, 36.86], [-2.22, 9.44, 35.99], [-6.95, 5.57, 34.12], [-2.07, 9.69, 33.23], [-3.59, 10.68, 31.86], [-5.42, 4.78, 31.95], [-6.94, 5.99, 30.65], [-2.35, 9.06, 29.86], [-1.95, 6.64, 46.48], [-1.29, 4.43, 45.63], [-2.86, 5.36, 44.28], [-0.27, 5.89, 44.37], [-1.69, 7.05, 43.04], [-1.53, 4.05, 42.14], [-1.85, 6.78, 40.3], [-1.35, 4.32, 39.44], [-2.87, 5.32, 38.11], [-0.28, 5.85, 38.18], [-1.72, 6.98, 36.86], [-1.48, 4.13, 35.99], [-1.95, 6.71, 34.16], [-1.35, 4.35, 33.29], [-2.89, 5.33, 31.93], [-0.26, 5.88, 32.09], [-1.74, 6.97, 30.64], [-1.09, 4.25, 30.13], [1.0, 4.51, 46.48], [-7.2, 8.69, 45.63], [0.09, 3.23, 44.28], [-6.18, 10.14, 44.37], [1.26, 4.92, 43.04], [-7.43, 8.31, 42.14], [1.1, 4.65, 40.3], [-7.26, 8.57, 39.44], [0.08, 3.2, 38.11], [-6.19, 10.11, 38.18], [1.23, 4.85, 36.86], [-7.39, 8.38, 35.99], [1.15, 4.63, 34.17], [-7.17, 8.62, 33.3], [0.13, 3.18, 32.06], [-6.15, 10.13, 32.03], [1.12, 4.81, 30.73], [1.36, 1.92, 29.91], [-4.91, 8.76, 46.48], [-4.25, 6.56, 45.63], [-5.81, 7.48, 44.28], [-3.23, 8.01, 44.37], [-4.65, 9.17, 43.04], [-4.48, 6.18, 42.14], [-4.81, 8.91, 40.3], [-4.3, 6.45, 39.44], [-5.82, 7.45, 38.11], [-3.24, 7.98, 38.18], [-4.68, 9.1, 36.86], [-4.43, 6.25, 35.99], [-4.75, 8.93, 34.15], [-4.29, 6.45, 33.28], [-5.79, 7.48, 31.93], [-3.25, 7.98, 32.03], [-4.62, 9.01, 30.67], [-4.34, 6.76, 29.62]], "largest_force_eV_per_A": 0.052}, "notes_on_the_results": {"warnings": ["The comparison with measurements had no search of the whole zone, and took every spin–orbit shift from r²SCAN, so it doesn't test how the edges of BiOF are found here."]}, "run_times": ["structure search with the learned potential PET-MAD and D3 (168 atoms): 609 s on 16 vCPUs (AMD EPYC).", "r²SCAN+rVV10 potentials and edges of a bulk crystal in our DFT code, 2 runs (4 to 6 atoms): 4 to 5 s each on 16 vCPUs (AMD EPYC).", "HSE06 band edges of a bulk crystal in our DFT code, 2 runs (4 to 6 atoms): 6 to 8 s each on 16 vCPUs (AMD EPYC).", "r²SCAN+rVV10 relaxation of a slab in our DFT code, 5 runs (60 to 168 atoms): 28 to 711 s each on 16 vCPUs (AMD EPYC, Intel Xeon).", "r²SCAN+rVV10 single point of a slab in our DFT code, 5 runs (60 to 168 atoms): 49 to 225 s each on 16 vCPUs (AMD EPYC, Intel Xeon).", "HSE06 band edges of CdZnTe₂, at listed points and over the zone, in our DFT code (4 atoms): 14 s on 16 vCPUs (Intel Xeon).", "HSE06 band edges of BiOF, at listed points and over the zone, in our DFT code (6 atoms): 12 s on 16 vCPUs (AMD EPYC).", "HSE06 band edges of BiOF over the zone, without and with spin–orbit coupling, each started from r²SCAN, in our DFT code (6 atoms): 38 s on 16 vCPUs (Intel Xeon)."]}